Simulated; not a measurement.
{"film": "amorphous In–Ga oxide (In:Ga = 1:2)", "defect": "an oxygen vacancy", "series": "Oxygen vacancies in amorphous In–Ga oxide (In:Ga = 1:2), from site to site", "method": "Plane-wave PAW DFT in our DFT code, at the one k-point (¼, ¼, ¼) and at the film's own fixed lattice. r²SCAN found the structures, with the middle of a smooth cutoff at 330 eV in the searches and then at 540 eV. HSE06, DD-PBE0 and HISS are single points at those structures, at 510 eV. DD-PBE0 has 1/ε∞ = 0.284 of exact exchange, by the film's calculated ε∞, and HISS is a double range-separated hybrid. An even number of electrons was relaxed without spin, and then tested for a lower magnetic state in r²SCAN, but in the hybrids only at saddles with a narrow gap. \"HSE06, relaxed\" is no single point, but has each structure converged again in HSE06. At each charge DFT relaxed starting structures about the site, and for a full shell that stayed there a learned potential proposed more. The lowest form at the site was taken, which needn't be the lowest in the cell. Where hops were searched, it then settled, step by step, into any lower minimum that it reaches with its electrons kept, either over less than 0.2 eV or, if that minimum is no hop away, by a way no higher than its lowest hop. Values are for the settled form unless they say otherwise. A vacancy lies at that O site of the perfect film which is left over when all O are matched to those by the least movement, so it can move while trapped electrons stay on some of the same metals. An ionised one often settles at another site, and its main level then includes that move. Annealing, which wasn't done, would let an ionised one find lower sites and the glass close up further about it, and so raise its levels. A hop moves an O or H by over 1.5 Å to another site, or changes what an H is bonded to. It keeps any trapped electrons at every minimum and saddle on its way, and in r²SCAN has a barrier back of at least 0.15 eV. Its barrier is r²SCAN's highest saddle over the start, with no zero-point energy or correction for images. Where it has several, those within 0.1 eV of that one were tested too, and some lower ones, as where its prefactor is large. Its rate adds the waiting time over any of them that lengthens the wait by a quarter or more in some method. An untested one may still be the slowest. A rate is along that one way, and counts no time in any minimum but the start. A hop's end may fall further. A single hop may be undone, so these aren't the activation energies of diffusion. Climbing-image nudged elastic bands (NEBs) ran towards the likeliest neighbouring minima. A saddle was sought at each hump, and any that converged was relaxed down both sides, until saddles, or NEBs with no hump, joined the two ends, or a few rounds had run. The lowest hops found are given, with each sort of end in turn. Rates are from harmonic transition-state theory with quantum modes and no thermal expansion, times Skodje and Truhlar's tunnelling factor for a parabolic barrier. A prefactor is one saddle's rate divided by exp(−barrier/kT), so it includes the zero-point energy, which the barrier leaves out. Every method's rate has r²SCAN's prefactor, in which any other mode within 15 cm⁻¹ of zero counts as 15. The modes are the whole cell's, at the lower cutoff. Structures and charges are r²SCAN's. In, Ga and Zn count as bonded to O within 2.65, 2.35 and 2.5 Å, and to H within 2.45, 2.2 and 2.25. A bond to O is broken or made if it passes that by 0.15 Å on both sides. Coordinates are in Å from the O, the vacant site, the H or the middle of two H.", "film's_making": "The film is modelled by 8 cubic, periodic and stoichiometric cells of 180 atoms, with no surface and no hydrogen of their own. A learned potential cooled each from a melt, at 10 K/ps from 1,900 to 700 K, at no pressure. r²SCAN relaxed the cells to zero pressure, though a cube keeps a shear stress of about 1 GPa, and aged them: it put a vacancy (neutral, and +2) or a proton at each O, or a hydride beside each metal atom, relaxed, undid that and relaxed again, and kept any form that was over 0.04 eV lower with no O–O or metal–metal bond. A wider search can still find lower ones. A sputtered or ALD film isn't made so, and its structure may differ.", "known_errors": "At 34 sites r²SCAN's search was repeated with twice the effort and another seed. Of their 50 lowest barriers, 37 stayed within 0.05 eV. The rest moved by a median of 24%, and three several-fold, mostly as the defect began in another form. At the full cutoff and with opposite finite differences, 12 hops' r²SCAN prefactors moved by 0.08 of a decade (root mean square; 20%), but the harmonic approximation itself wasn't tested. Converged again in cells eight times as large, in r²SCAN at the lower cutoff, 61 barriers moved by 0.10 eV (root mean square; 12% of their mean), and most where the defect rearranges the film widely. Nine more had saddles whose filled level lay over r²SCAN's conduction edge or within 0.3 eV of it, and at least four of those ionised. Even with their electrons kept at the defect, the nine fell by 25% on average (17% in HSE06 at those structures), and two by over 75%. At the same structures, 31 r²SCAN barriers differed in VASP by 0.05 eV (root mean square; 6%). Against the RPA at the same structures, 36 barriers of defects with H were on average 12% lower in r²SCAN, and 7 to 8% in HSE06 and DD-PBE0, while HISS's scattered by 12%. For 24 of bare vacancies, the root mean square difference was 5% in HSE06 and DD-PBE0, 10% in r²SCAN and 14% in HISS. ", "lab_check": "We found no measured barrier or rate that is known to be this defect's, so these values are unchecked. Models of films' anneals and transistors' drift that were built on like calculations have missed their tests against measurements.", "cell": {"atoms": "In24 Ga48 O108", "side_Å": 13.18, "film's_density_g/cm³": 5.82}, "site": "cell 8, site 147 (InGa2), an O that was chosen at random, apart from its cell's others", "charges": [{"charge": "+2", "start": {"vacant_O_site_in_the_perfect_film,_which_isn't_the_chosen_one": {"its_metals_(and_how_many_O_each_has)": "Ga at 1.86 Å (5 O), Ga at 1.88 Å (5 O), In at 2.09 Å (6 O)", "Bader_charge_e": -1.27, "electron's_potential_energy_over_the_mean_at_O_eV": 0.66}}, "search": "23 relaxations at neighbouring places, 33 NEBs and 35 saddles, after pooling with another search in this cell", "hops": [{"hop": "the vacancy moves", "saddles_on_the_way": 3, "film's_change": {"furthest_move": "O by 1.99 Å", "move_over_0.5_Å": "5 O and 2 Ga", "bonds_broken": "3 In–O and 4 Ga–O", "bonds_made": "4 In–O and 6 Ga–O"}, "saddle": {"its_unstable_mode_moves_most": "O", "moving_O's_metals": "Ga at 1.77 Å (4 O), Ga at 1.82 Å (4 O)", "atoms_within_3.5_Å_of_the_moving_O_xyz": "O 0.00 0.00 0.00; Ga -1.36 -1.14 -0.01; Ga 0.35 1.35 1.17; O 1.25 -0.10 -2.34; O 1.95 1.76 0.42; Ga 0.81 -1.82 -1.82; O 0.16 0.37 2.72; Ga -0.11 1.18 -2.55; O 1.05 -2.60 -0.18; O -2.87 -0.16 0.10; O -1.10 -1.82 -1.94; O -1.49 1.94 -1.67; In 2.38 -1.70 1.27; In 2.89 0.73 -1.24; Ga -2.82 1.59 -0.50; O -1.56 -2.84 0.73; O -0.34 2.99 1.64", "imaginary_wavenumber_cm⁻¹": 79}, "end": {"metals_about_the_emptied_site": "In2Ga2"}, "end_over_the_start_eV": {"r²SCAN": 1.52, "HSE06": 1.54, "DD-PBE0": 1.56, "HISS": 1.67, "HSE06, relaxed": 1.52}, "barrier_eV": {"r²SCAN": 1.69, "HSE06": 1.65, "DD-PBE0": 1.64, "HISS": 1.61, "HSE06, relaxed": 1.63}, "barrier's_range_across_methods": {"eV": 0.08, "percent_of_their_mean": 5}, "zero-point_change_eV": 0.02, "rates": {"100 °C": {"prefactor_THz": 13.0, "log10_of_the_rate_per_second": {"r²SCAN": -9.7, "HSE06": -9.2, "DD-PBE0": -9.0, "HISS": -8.7, "HSE06, relaxed": -8.9}, "range_in_decades": 1.0}, "250 °C": {"prefactor_THz": 17.0, "log10_of_the_rate_per_second": {"r²SCAN": -3.1, "HSE06": -2.7, "DD-PBE0": -2.6, "HISS": -2.3, "HSE06, relaxed": -2.5}, "range_in_decades": 0.7}, "400 °C": {"prefactor_THz": 19.0, "log10_of_the_rate_per_second": {"r²SCAN": 0.6, "HSE06": 0.9, "DD-PBE0": 1.0, "HISS": 1.2, "HSE06, relaxed": 1.0}, "range_in_decades": 0.6}}, "notes": ["In HISS there is little or no barrier back, so the end wouldn't last."]}, {"hop": "the vacancy moves", "saddles_on_the_way": 3, "at_the_highest": "a rearrangement on the way", "film's_change": {"furthest_move": "O by 3.87 Å", "move_over_0.5_Å": "2 O and 1 Ga", "bonds_broken": "2 Ga–O", "bonds_made": "1 In–O and 4 Ga–O"}, "saddle": {"its_unstable_mode_moves_most": "O", "moving_O's_metals": "Ga at 1.91 Å (5 O), In at 2.24 Å (6 O)", "atoms_within_3.5_Å_of_the_moving_O_xyz": "O 0.00 0.00 0.00; Ga 0.79 -1.58 -0.74; In 1.75 1.35 -0.37; Ga -1.63 -1.38 1.12; O 0.13 -2.15 1.12; O 2.23 -0.48 -1.40; Ga 0.99 -1.23 2.51; O 0.55 2.36 -1.79; O -0.35 -2.02 -2.27; O -2.07 0.82 -2.10; O 0.46 0.39 3.20; O -2.08 -0.27 2.53; O -3.07 -1.24 -0.06; Ga -0.56 1.46 -2.92; In -2.35 -1.39 -2.03", "imaginary_wavenumber_cm⁻¹": 97}, "end": {"metals_about_the_emptied_site": "Ga2"}, "end_over_the_start_eV": {"r²SCAN": 1.31, "HSE06": 1.35, "DD-PBE0": 1.35, "HISS": 1.47, "HSE06, relaxed": 1.34}, "barrier_eV": {"r²SCAN": 2.32, "HSE06": 2.47, "DD-PBE0": 2.52, "HISS": 2.76, "HSE06, relaxed": 2.47}, "barrier's_range_across_methods": {"eV": 0.44, "percent_of_their_mean": 18}, "zero-point_change_eV": -0.04, "rates": {"100 °C": {"prefactor_THz": 14.0, "log10_of_the_rate_per_second": {"r²SCAN": -18.2, "HSE06": -20.2, "DD-PBE0": -20.9, "HISS": -24.2, "HSE06, relaxed": -20.2}, "range_in_decades": 6.0}, "250 °C": {"prefactor_THz": 12.0, "log10_of_the_rate_per_second": {"r²SCAN": -9.3, "HSE06": -10.7, "DD-PBE0": -11.2, "HISS": -13.5, "HSE06, relaxed": -10.7}, "range_in_decades": 4.3}, "400 °C": {"prefactor_THz": 11.0, "log10_of_the_rate_per_second": {"r²SCAN": -4.3, "HSE06": -5.5, "DD-PBE0": -5.9, "HISS": -7.6, "HSE06, relaxed": -5.4}, "range_in_decades": 3.3}}}, {"hop": "the vacancy moves", "saddles_on_the_way": 2, "film's_change": {"furthest_move": "O by 2.29 Å", "move_over_0.5_Å": "8 O and 4 Ga", "bonds_broken": "3 Ga–O", "bonds_made": "7 Ga–O"}, "saddle": {"its_unstable_mode_moves_most": "Ga", "moving_O's_metals": "Ga at 2.05 Å (5 O), In at 2.08 Å (5 O), Ga at 2.08 Å (5 O)", "atoms_within_3.5_Å_of_the_moving_O_xyz": "O 0.00 0.00 0.00; Ga 1.67 -1.18 0.07; In -1.36 -1.21 -1.00; Ga -0.61 -0.70 1.86; O 1.28 -0.96 1.93; O 0.74 -2.02 -1.44; Ga 0.63 1.90 -1.76; O -2.26 -1.08 0.99; O 1.32 2.54 -0.28; O 2.97 0.13 -0.38; O 1.63 0.85 -2.86; O -1.03 0.43 3.27", "imaginary_wavenumber_cm⁻¹": 116}, "end": {"metals_about_the_emptied_site": "InGa2"}, "end_over_the_start_eV": {"r²SCAN": 2.11, "HSE06": 2.2, "DD-PBE0": 2.24, "HISS": 2.51, "HSE06, relaxed": 2.2}, "barrier_eV": {"r²SCAN": 2.4, "HSE06": 2.53, "DD-PBE0": 2.58, "HISS": 2.86, "HSE06, relaxed": 2.53}, "barrier's_range_across_methods": {"eV": 0.46, "percent_of_their_mean": 18}, "zero-point_change_eV": -0.05, "rates": {"100 °C": {"prefactor_THz": 9.8, "log10_of_the_rate_per_second": {"r²SCAN": -19.4, "HSE06": -21.1, "DD-PBE0": -21.9, "HISS": -25.6, "HSE06, relaxed": -21.2}, "range_in_decades": 6.2}, "250 °C": {"prefactor_THz": 7.5, "log10_of_the_rate_per_second": {"r²SCAN": -10.3, "HSE06": -11.5, "DD-PBE0": -12.0, "HISS": -14.7, "HSE06, relaxed": -11.5}, "range_in_decades": 4.4}, "400 °C": {"prefactor_THz": 6.6, "log10_of_the_rate_per_second": {"r²SCAN": -5.2, "HSE06": -6.1, "DD-PBE0": -6.5, "HISS": -8.6, "HSE06, relaxed": -6.1}, "range_in_decades": 3.4}}}, {"hop": "the vacancy moves", "saddles_on_the_way": 2, "film's_change": {"furthest_move": "O by 2.43 Å", "move_over_0.5_Å": "4 O and 2 Ga", "bonds_broken": "2 In–O and 4 Ga–O", "bonds_made": "2 In–O and 4 Ga–O"}, "saddle": {"its_unstable_mode_moves_most": "O", "moving_O's_metals": "Ga at 1.77 Å (4 O), Ga at 1.81 Å (4 O)", "atoms_within_3.5_Å_of_the_moving_O_xyz": "O 0.00 0.00 0.00; Ga -0.75 -0.29 -1.57; Ga 1.75 0.39 0.23; Ga 0.78 -2.29 -0.02; O 1.67 -1.24 1.40; O -0.73 -2.13 -1.15; O 1.33 1.95 1.05; O 0.35 0.35 -2.85; Ga 0.41 -1.02 2.77; O -0.79 0.39 2.85; O -2.84 -0.97 1.05; Ga -2.51 0.46 2.09; O -2.29 0.14 -2.48; O 3.32 0.45 -0.67", "imaginary_wavenumber_cm⁻¹": 138}, "end": {"metals_about_the_emptied_site": "Ga3"}, "end_over_the_start_eV": {"r²SCAN": 2.19, "HSE06": 2.23, "DD-PBE0": 2.22, "HISS": 2.31, "HSE06, relaxed": 2.22}, "barrier_eV": {"r²SCAN": 2.57, "HSE06": 2.61, "DD-PBE0": 2.6, "HISS": 2.68, "HSE06, relaxed": 2.59}, "barrier's_range_across_methods": {"eV": 0.11, "percent_of_their_mean": 4}, "zero-point_change_eV": 0.02, "rates": {"100 °C": {"prefactor_THz": 40.0, "log10_of_the_rate_per_second": {"r²SCAN": -21.1, "HSE06": -21.6, "DD-PBE0": -21.6, "HISS": -22.6, "HSE06, relaxed": -21.4}, "range_in_decades": 1.4}, "250 °C": {"prefactor_THz": 50.0, "log10_of_the_rate_per_second": {"r²SCAN": -11.1, "HSE06": -11.4, "DD-PBE0": -11.4, "HISS": -12.1, "HSE06, relaxed": -11.3}, "range_in_decades": 1.0}, "400 °C": {"prefactor_THz": 55.0, "log10_of_the_rate_per_second": {"r²SCAN": -5.5, "HSE06": -5.8, "DD-PBE0": -5.7, "HISS": -6.3, "HSE06, relaxed": -5.7}, "range_in_decades": 0.8}}}], "notes": ["The search also has a saddle that r²SCAN converged from a structure to which HSE06 had carried a higher one."]}, {"charge": "0", "start": {"vacant_O_site_in_the_perfect_film": {"its_metals_(and_how_many_O_each_has)": "Ga at 1.86 Å (5 O), Ga at 1.90 Å (5 O), In at 2.09 Å (5 O)", "Bader_charge_e": -1.31, "electron's_potential_energy_over_the_mean_at_O_eV": 0.41}, "trapped_electrons": {"of_the_highest_filled_level": "In with 4 O has 23% (and gains 0.67 e), Ga with 4 O has 14% (and gains 0.36 e)", "closest_of_those_metals": "In–Ga at 2.71 Å, against 3.27 in the perfect film"}}, "search": "15 relaxations at neighbouring places, 18 NEBs and 21 saddles", "ionising": "It can give electrons to the conduction band. In r²SCAN the lowest such way found has its top 0.02 eV over the start. That is only an upper bound, and has no rate, since the band lies well over its true edge at this k-point.", "hops": "None with a converged saddle and its electrons trapped all the way was found within about 3.5 eV, which doesn't show that there is none."}], "note_on_the_runs": "A run of rough relaxations has up to four, with the time of all and the steps of the longest.", "run_times": ["rough r²SCAN relaxations of a search, in our DFT code, 12 runs (179 atoms): 56 to 555 s each on 8 vCPUs (AMD EPYC, Intel Xeon).", "rough r²SCAN bands, with their saddles and descents, in our DFT code, 51 runs (179 atoms): 127 to 1,895 s each on 8 vCPUs (AMD EPYC, Intel Xeon).", "r²SCAN saddle search and single point, in our DFT code, 7 runs (179 atoms): 237 to 367 s each on 8 vCPUs (AMD EPYC, AMD EPYC 9755, Intel Xeon).", "HSE06 saddle search and single point, in our DFT code, 2 runs (179 atoms): 978 to 3,708 s each on 16 vCPUs (AMD EPYC, Intel Xeon).", "a rough r²SCAN saddle and its descents, in our DFT code, 3 runs (179 atoms): 356 to 624 s each on 4 vCPUs (AMD EPYC, AMD EPYC 9755).", "single points in HSE06, DD-PBE0, HISS, with the search for lower states, in our DFT code, 6 runs (179 atoms): 39 to 44 s each on one H100.", "HSE06 saddle search and single point, in our DFT code, 3 runs (179 atoms): 28 to 38 s each on one H100.", "r²SCAN relaxation and single point, in our DFT code, 4 runs (179 atoms): 176 to 655 s each on 8 vCPUs (AMD EPYC, AMD EPYC 9755, Intel Xeon).", "HSE06 relaxation and single point, in our DFT code, 3 runs (179 atoms): 21 to 22 s each on one H100.", "the whole cell's rough r²SCAN force constants, by finite differences, in our DFT code, 2 runs (179 atoms): 15,027 to 25,391 s each on 4 vCPUs (AMD EPYC, Intel Xeon).", "the whole cell's rough r²SCAN force constants, by finite differences, in our DFT code, 3 runs (179 atoms): 195 to 197 s each on one H100.", "single points in HSE06, DD-PBE0, HISS, with the search for lower states, in our DFT code, 2 runs (179 atoms): 796 to 857 s each on 16 vCPUs (AMD EPYC).", "HSE06 relaxation and single point, in our DFT code (179 atoms): 427 s on 16 vCPUs (AMD EPYC)."]}